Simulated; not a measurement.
{"material": "P-3m1 Pr₂O₂S(0001) on R-3m RbLuO₂(0001)", "family": "junctions of semiconductors and insulators", "design": {"substrate": "RbLuO2", "film": "Pr2O2S", "fit": 1}, "method": "One abrupt interface between two stoichiometric slabs in vacuum, at 0 K, with the film strained to the substrate. Indices are on the axes of each space group's standard setting. Each crystal was relaxed beforehand in r²SCAN+rVV10 in VASP. The learned potential PET-MAD ranked its faces and endings, and with D3 chose the arrangement, and but for magnetic metals and some other magnets set the film's thinning and inner displacements and each slab's far face, which DFT holds as they are. r²SCAN+rVV10 in our DFT code (PAW, 480 eV, dipole correction) relaxed up to 6 Å on each side of the interface, and the same atoms of each slab alone, for up to three pairs of endings. The values are those of the pair with the highest work of separation less the cost of its two cuts, which is the potential's less what the bare slabs gain in DFT. Band edges are those of the unstrained bulk crystals in HSE06, plus any spin–orbit shift from r²SCAN in VASP, lined up by the atoms' potentials in each slab's middle, and followed to the interface along any field there.", "check_against_measurements": {"summary": "The valence offsets were compared with published measurements on 103 pairs, whatever face was measured, and the conduction offsets on 40, many of them derived from measured gaps. They were 0.91 and 0.93 eV off (root mean square). Half of the valence offsets were within 0.38 eV, but 19 missed by over 1 eV, and the worst by 3.9 eV. Sorted afterwards, those with a face that is said to be made neutral by a partly filled plane, or with a warning of a field, did no better than predicting no change, and those with a gap of over 6 eV were about 1.2 eV off. The work and the dipole are unchecked. About a fifth of the library was added after this comparison: most of its magnets, ordered alloys and semimetals, every crystal of over 24 atoms, and those with Pr, Nd or a noble gas.", "properties": {"valence offset": {"bar": "missed, with a mean error in a change of 0.92 eV, against a bar of 0.35 and 1.76 for predicting no change", "least_change_taken_as_resolved": "0.95 eV"}, "conduction offset": {"bar": "missed, with a mean error in a change of 0.70 eV, against a bar of 0.35 and 1.42 for predicting no change", "least_change_taken_as_resolved": "0.95 eV"}}}, "known_limit": "Where our DFT code holds a lanthanide's 4f shell in the core, it uses pslibrary's PAW files with an added f projector. That projector was set by agreement with VASP, so a repeat in VASP isn't wholly independent.", "warnings": ["The 4f electrons of Pr and Lu are held in the core, as for a trivalent atom, by pslibrary's PAW files with an added f projector that was set by agreement with VASP.", "In real Pr₂O₂S, 4f levels can lie inside this gap, which may then be narrower by over 1 eV, with a higher valence edge, and neither code has them.", "Nothing tests how far the two crystals would react in time, or whether this interface could be grown. Other faces, endings or oxygen contents can give very different values."], "caution": "Some of these results are doubtful; see the notes after them.", "substrate": {"formula": "RbLuO2", "space_group": "R-3m", "lattice_lengths_A": [3.366, 3.366, 19.334], "face": "(0001)", "cells_in_the_ending": 2, "outer_planes_before_relaxing": "Rb, O₂ at 2.1 Å", "on_the_relaxed_bare_face": "each element's outermost atom lies at a depth of 0.0 Å for Rb, 1.8 Å for O and 2.9 Å for Lu", "hse06_gap_eV": 5.17, "r2scan_rvv10_gap_without_spin_orbit_coupling_eV": 4.17, "spin_orbit_coupling_included": true, "bare_ionisation_energy_eV": 2.18, "bare_electron_affinity_eV": -2.99}, "film": {"formula": "Pr2O2S", "space_group": "P-3m1", "lattice_lengths_A": [3.997, 3.997, 6.865], "face": "(0001)", "cells_in_the_ending": 1, "outer_planes_before_relaxing": "O, Pr at 0.6 Å, S at 2.5 Å", "on_the_relaxed_bare_face": "each element's outermost atom lies at a depth of 0.0 Å for O, 0.6 Å for Pr and 2.6 Å for S", "note": "The lattice lengths are the unstrained crystal's, and the bare levels the strained film's.", "hse06_gap_eV": 3.88, "r2scan_rvv10_gap_without_spin_orbit_coupling_eV": 3.16, "spin_orbit_coupling_included": true, "bare_ionisation_energy_eV": 5.78, "bare_electron_affinity_eV": 1.91}, "fit": "3 cells of Pr₂O₂S(0001) on 4 of RbLuO₂(0001), with [01-10] along [1-210], in 39.3 Å² and 93 atoms; the film is strained by −2.7% and −2.7% in the plane and +2.6% along its normal", "values": {"valence_offset_eV": -2.9, "conduction_offset_eV": -4.2, "work_of_separation_J_per_m2": 0.21, "shortest_distance_across_A": 3.26, "interface_dipole_eV": 0.7, "alignment": "staggered (type II), with the lower conduction edge in Pr₂O₂S and the higher valence edge in RbLuO₂"}, "standard_errors": {"valence_offset_eV": 0.2, "conduction_offset_eV": 0.2, "interface_dipole_eV": 0.2}, "definitions": {"valence_offset_eV": "The film's valence edge less the substrate's.", "conduction_offset_eV": "The film's conduction edge less the substrate's.", "work_of_separation_J_per_m2": "The energy to part the interface into two relaxed slabs, with the film still strained.", "shortest_distance_across_A": "The shortest distance between an atom of the substrate and one of the film.", "interface_dipole_eV": "How far joining raises the film's levels against the substrate's, from where a common vacuum level puts them.", "standard_errors": "Rough allowances for tied endings, a field in a slab, charge in r²SCAN's bands or a semimetal's gap on the k-mesh. They aren't statistical, and leave out the method's own error."}, "search": ["the learned potential PET-MAD, with D3's dispersion, relaxed 32 placings, and has a work of separation of 0.48 J/m² for this one", "RbLuO₂(0001) is made neutral by a partly filled outer plane, and ends, before relaxing and in 2 cells of its face, in Rb, O₂ at 2.1 Å", "Pr₂O₂S ends, before relaxing and in one cell of its face, in O, Pr at 0.6 Å, S at 2.5 Å", "the potential has no spin, and was given La in place of Pr"], "other_endings": [], "bonding": "shortest distance across 3.26 Å (O–Rb, the film's atom first); contacts within 1.17 times their covalent radii and 0.7 Å of both atoms' shortest: O–Rb 2.5 per nm² at 3.26 Å, Pr–Rb 5.1 per nm² at 3.73–4.10 Å", "structure": {"cell_A": [[-6.733, 0.0, 0.0], [3.366, -5.831, 0.0], [0.0, 0.0, 56.0]], "symbols": "Rb O O Lu Lu O O Rb Rb O O Lu Lu O O Rb Rb O O Lu Lu O O Rb Rb O O Lu Lu O O Rb Rb O O Lu Lu O O Rb Rb O O Lu Lu O O Rb O Pr S Pr O O Pr S Pr O O Pr S Pr O O Pr S Pr O O Pr S Pr O O Pr S Pr O O Pr S Pr O O Pr S Pr O O Pr S Pr O", "substrate_atoms": 48, "positions_from_the_learned_potential_A": [[-1.78, -2.97, 7.36], [-3.33, -3.86, 9.32], [-0.05, -3.92, 9.24], [0.01, -1.94, 10.32], [-1.7, -4.87, 10.43], [-1.67, -2.91, 11.55], [-0.03, -0.01, 11.51], [0.0, -3.89, 13.6], [-3.37, -3.89, 13.6], [-1.68, -4.86, 15.71], [0.0, -1.94, 15.71], [-3.37, -5.83, 16.82], [-1.68, -2.92, 16.82], [0.0, -3.89, 17.93], [-3.37, -3.89, 17.93], [0.0, -1.94, 20.04], [-1.68, -4.86, 20.04], [-1.7, -2.92, 22.05], [-3.34, -5.82, 22.09], [-3.38, -3.9, 23.3], [0.01, -3.88, 23.2], [-0.04, -1.97, 24.29], [-1.63, -4.83, 24.36], [-1.62, -2.89, 26.3], [-3.46, -0.06, 7.36], [-5.01, -0.95, 9.32], [-1.74, -1.0, 9.24], [1.69, -4.85, 10.32], [-3.38, -1.95, 10.43], [0.02, -5.82, 11.55], [1.66, -2.93, 11.51], [-1.68, -0.97, 13.6], [-5.05, -0.97, 13.6], [-3.37, -1.94, 15.71], [1.68, -4.86, 15.71], [-5.05, -2.92, 16.82], [-0.0, -5.83, 16.82], [-1.68, -0.97, 17.93], [-5.05, -0.97, 17.93], [1.68, -4.86, 20.04], [-3.37, -1.94, 20.04], [-3.38, -0.01, 22.06], [-5.02, -2.9, 22.09], [-5.06, -0.98, 23.31], [-1.67, -0.97, 23.2], [1.65, -4.88, 24.28], [-3.31, -1.91, 24.37], [0.13, -5.75, 26.27], [-0.21, -5.08, 48.64], [-2.45, -1.19, 48.0], [-4.7, -1.19, 45.99], [-0.21, -5.08, 43.99], [-2.45, -1.19, 43.3], [-0.21, -5.08, 41.51], [-2.45, -1.19, 40.85], [-4.69, -1.19, 38.88], [-0.21, -5.08, 36.92], [-2.45, -1.19, 36.26], [-0.21, -5.08, 34.47], [-2.45, -1.19, 33.82], [-4.71, -1.2, 31.76], [-0.21, -5.09, 29.87], [-2.45, -1.21, 29.02], [-0.21, -1.19, 48.64], [0.91, -3.14, 48.0], [-1.33, -3.14, 45.99], [-0.21, -1.19, 43.99], [0.91, -3.14, 43.3], [-0.21, -1.19, 41.51], [0.92, -3.14, 40.85], [-1.33, -3.14, 38.88], [-0.21, -1.19, 36.92], [0.91, -3.14, 36.26], [-0.21, -1.19, 34.47], [0.91, -3.14, 33.82], [-1.34, -3.12, 31.75], [-0.2, -1.18, 29.78], [0.87, -3.16, 29.08], [-3.58, -3.14, 48.64], [-2.45, -5.08, 48.0], [2.04, -5.08, 45.99], [-3.58, -3.14, 43.99], [-2.45, -5.08, 43.3], [-3.57, -3.14, 41.51], [-2.45, -5.08, 40.85], [2.04, -5.08, 38.88], [-3.57, -3.14, 36.92], [-2.45, -5.08, 36.26], [-3.57, -3.14, 34.47], [-2.45, -5.08, 33.82], [2.05, -5.09, 31.76], [-3.59, -3.15, 29.79], [-2.42, -5.06, 29.05]], "relaxed_positions_A": [[-1.78, -2.97, 7.36], [-3.33, -3.86, 9.32], [-0.05, -3.92, 9.24], [0.01, -1.94, 10.32], [-1.7, -4.87, 10.43], [-1.67, -2.91, 11.55], [-0.03, -0.01, 11.51], [0.0, -3.89, 13.6], [-3.37, -3.89, 13.6], [-1.68, -4.86, 15.71], [0.0, -1.94, 15.71], [-3.37, -5.83, 16.82], [-1.68, -2.92, 16.82], [0.0, -3.89, 17.93], [-3.37, -3.89, 17.93], [0.0, -1.94, 20.04], [-1.68, -4.86, 20.04], [-1.71, -2.93, 22.13], [-3.34, -5.82, 22.17], [-3.38, -3.9, 23.32], [0.01, -3.88, 23.2], [-0.04, -1.97, 24.31], [-1.63, -4.83, 24.39], [-1.58, -2.88, 26.21], [-3.46, -0.06, 7.36], [-5.01, -0.95, 9.32], [-1.74, -1.0, 9.24], [1.69, -4.85, 10.32], [-3.38, -1.95, 10.43], [0.02, -5.82, 11.55], [1.66, -2.93, 11.51], [-1.68, -0.97, 13.6], [-5.05, -0.97, 13.6], [-3.37, -1.94, 15.71], [1.68, -4.86, 15.71], [-5.05, -2.92, 16.82], [0.0, -5.83, 16.82], [-1.68, -0.97, 17.93], [-5.05, -0.97, 17.93], [1.68, -4.86, 20.04], [-3.37, -1.94, 20.04], [-3.39, -0.02, 22.13], [-5.02, -2.9, 22.17], [-5.07, -0.98, 23.33], [-1.67, -0.97, 23.2], [1.64, -4.88, 24.3], [-3.31, -1.91, 24.4], [0.12, -5.77, 26.2], [-0.21, -5.08, 48.55], [-2.46, -1.19, 47.92], [-4.7, -1.19, 45.91], [-0.21, -5.08, 43.9], [-2.45, -1.19, 43.22], [-0.21, -5.08, 41.43], [-2.45, -1.19, 40.77], [-4.7, -1.19, 38.8], [-0.21, -5.08, 36.83], [-2.45, -1.19, 36.18], [-0.21, -5.08, 34.38], [-2.45, -1.19, 33.73], [-4.7, -1.2, 31.76], [-0.21, -5.08, 29.84], [-2.45, -1.2, 29.11], [-0.21, -1.19, 48.55], [0.91, -3.14, 47.92], [-1.33, -3.14, 45.91], [-0.21, -1.19, 43.9], [0.91, -3.14, 43.22], [-0.21, -1.19, 41.43], [0.91, -3.14, 40.77], [-1.33, -3.14, 38.8], [-0.21, -1.19, 36.83], [0.91, -3.14, 36.18], [-0.21, -1.19, 34.38], [0.91, -3.14, 33.73], [-1.34, -3.12, 31.75], [-0.2, -1.19, 29.77], [0.89, -3.15, 29.14], [-3.58, -3.14, 48.55], [-2.46, -5.08, 47.92], [2.03, -5.08, 45.91], [-3.58, -3.14, 43.9], [-2.45, -5.08, 43.22], [-3.57, -3.14, 41.43], [-2.45, -5.08, 40.77], [2.04, -5.08, 38.8], [-3.58, -3.14, 36.83], [-2.45, -5.08, 36.18], [-3.57, -3.14, 34.38], [-2.45, -5.08, 33.73], [2.05, -5.08, 31.76], [-3.59, -3.14, 29.78], [-2.43, -5.07, 29.14]], "largest_force_eV_per_A": 0.013}, "notes_on_the_results": {"warnings": ["Alone, the slab of RbLuO₂ carries a field, by which its bare levels were moved 0.13 eV.", "Alone, the slab of RbLuO₂ has states deep in its gap, as a face that isn't fully reconstructed does. Its bare levels, the dipole and the work may therefore be far from a real surface's, and so may the line-up where the crystals hardly bond.", "In the slab of Pr₂O₂S, the elements' potentials have shifted from the bulk's by amounts that differ by 0.32 eV, and their mean places its edges.", "In r²SCAN's narrower gaps the two crystals' bands overlap, so charge that passes between them may make the offsets too small."]}, "run_times": ["structure search with the learned potential PET-MAD and D3 (93 atoms): 190 s on 16 vCPUs (AMD EPYC).", "r²SCAN+rVV10 potentials and edges of a bulk crystal in our DFT code (4 atoms): 2 s on 16 vCPUs (AMD EPYC).", "HSE06 band edges of a bulk crystal in our DFT code, 2 runs (4 to 5 atoms): 14 to 16 s each on 16 vCPUs (AMD EPYC).", "r²SCAN+rVV10 potentials and edges of a bulk crystal in our DFT code (5 atoms): 5 s on 16 vCPUs (AMD EPYC).", "r²SCAN+rVV10 relaxation of a slab in our DFT code, 2 runs (48 to 93 atoms): 383 to 2,549 s each on 16 vCPUs (Intel Xeon).", "r²SCAN+rVV10 single point of a slab in our DFT code, 2 runs (48 to 93 atoms): 67 to 619 s each on 16 vCPUs (AMD EPYC, Intel Xeon).", "r²SCAN+rVV10 relaxation of a slab in our DFT code (45 atoms): 165 s on 16 vCPUs (Intel Xeon).", "r²SCAN+rVV10 single point of a slab in our DFT code (45 atoms): 62 s on 16 vCPUs (Intel Xeon)."]}